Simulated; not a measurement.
{"series": "incorporation of an adatom, as the dopant changes (its sublattice: cation sites; crystal: GaSb; face: (110); cover: none)", "what_changes": "the dopant", "about": "These values are gathered from the members' own records, and the series may have further members that aren't given here. A pair of members is compared in the methods that have both. The methods disagree on it if two put it in opposite orders, each by more than any stated margin, and it's otherwise too close to tell if one is within that margin. Signs are counted likewise. A percentage is null where the mean size is within the margin. Agreement between methods doesn't show that they're right.", "quantities": [{"quantity": "the incorporation energy, in eV", "methods_and_checks": ["Plane-wave PAW DFT on slabs in the DFT code, with no zero-point terms. A learned potential proposed the structures, r²SCAN+rVV10 converged them, and any other method is a single point on those. This sort of energy hasn't been checked against measurements. RPBE has no dispersion term, so can put a state that dispersion binds, as it does a large adsorbed molecule, far too high. The methods' agreement is therefore also counted without it."], "members": [{"member": "Al", "note": "On a finer k-mesh, r²SCAN+rVV10 gives -0.32 eV.", "r²SCAN+rVV10": -0.36, "HSE06-D3(BJ)": -0.39, "rev-vdW-DF2": -0.38, "RPBE": -0.42}, {"member": "Be", "note": "Its own record lists a doubt.", "r²SCAN+rVV10": -0.84, "HSE06-D3(BJ)": -0.92, "rev-vdW-DF2": -0.96, "RPBE": -0.95}, {"member": "In", "note": "Its own record lists a doubt.", "r²SCAN+rVV10": 0.3, "HSE06-D3(BJ)": 0.3, "rev-vdW-DF2": 0.28, "RPBE": 0.36}, {"member": "Mg", "note": "Its own record lists a doubt.", "r²SCAN+rVV10": -0.29, "HSE06-D3(BJ)": -0.31, "rev-vdW-DF2": -0.28, "RPBE": -0.26}, {"member": "Si", "r²SCAN+rVV10": -0.68, "HSE06-D3(BJ)": -0.71, "rev-vdW-DF2": -0.77, "RPBE": -0.81}, {"member": "Sn", "r²SCAN+rVV10": -0.1, "HSE06-D3(BJ)": -0.13, "rev-vdW-DF2": -0.18, "RPBE": -0.14}, {"member": "Zn", "note": "Its own record lists a doubt.", "r²SCAN+rVV10": -0.2, "HSE06-D3(BJ)": -0.2, "rev-vdW-DF2": -0.18, "RPBE": -0.17}], "agreement": {"margin": 0.03, "all methods but RPBE": {"on_each_member's_sign": {"agree": 7, "disagree": 0}, "on_each_pair's_order": {"agree": 20, "disagree": 0, "too_close_to_tell": 1}}, "all methods": {"on_each_member's_sign": {"agree": 7, "disagree": 0}, "on_each_pair's_order": {"agree": 20, "disagree": 0, "too_close_to_tell": 1}}, "HSE06-D3(BJ) against r²SCAN+rVV10": {"on_each_member's_sign": {"agree": 7, "disagree": 0}, "on_each_pair's_order": {"agree": 21, "disagree": 0}, "mean_difference": -0.0271, "mean_absolute_difference_as_percent_of_the_mean_size": 6.9, "mean_absolute_difference_in_changes_between_members_as_percent_of_their_mean_size": 6.5}, "rev-vdW-DF2 against r²SCAN+rVV10": {"on_each_member's_sign": {"agree": 7, "disagree": 0}, "on_each_pair's_order": {"agree": 20, "disagree": 0, "too_close_to_tell": 1}, "mean_difference": -0.0429, "mean_absolute_difference_as_percent_of_the_mean_size": 13.0, "mean_absolute_difference_in_changes_between_members_as_percent_of_their_mean_size": 14.3}, "RPBE against r²SCAN+rVV10": {"on_each_member's_sign": {"agree": 7, "disagree": 0}, "on_each_pair's_order": {"agree": 20, "disagree": 0, "too_close_to_tell": 1}, "mean_difference": -0.0314, "mean_absolute_difference_as_percent_of_the_mean_size": 16.6, "mean_absolute_difference_in_changes_between_members_as_percent_of_their_mean_size": 19.8}}}]}